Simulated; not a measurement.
{"material": "Fm-3m CdO(100) on F-43m AlAs(110)", "family": "junctions of semiconductors and insulators", "design": {"substrate": "AlAs", "film": "CdO", "fit": 1}, "method": "One abrupt interface between two stoichiometric slabs in vacuum, at 0 K, with the film strained to the substrate. Indices are on the axes of each space group's standard setting. Each crystal was relaxed beforehand in r²SCAN+rVV10 in VASP. The learned potential PET-MAD ranked its faces and endings, and with D3 chose the arrangement, and but for magnetic metals and some other magnets set the film's thinning and inner displacements and each slab's far face, which DFT holds as they are. r²SCAN+rVV10 in our DFT code (PAW, 480 eV, dipole correction) relaxed up to 6 Å on each side of the interface, and the same atoms of each slab alone, for up to three pairs of endings. The values are those of the pair with the highest work of separation less the cost of its two cuts, which is the potential's less what the bare slabs gain in DFT. Band edges are those of the unstrained bulk crystals in HSE06, plus any spin–orbit shift from r²SCAN in VASP, lined up by the atoms' potentials in each slab's middle, and followed to the interface along any field there.", "check_against_measurements": {"summary": "The valence offsets were compared with published measurements on 103 pairs, whatever face was measured, and the conduction offsets on 40, many of them derived from measured gaps. They were 0.91 and 0.93 eV off (root mean square). Half of the valence offsets were within 0.38 eV, but 19 missed by over 1 eV, and the worst by 3.9 eV. Sorted afterwards, those with a face that is said to be made neutral by a partly filled plane, or with a warning of a field, did no better than predicting no change, and those with a gap of over 6 eV were about 1.2 eV off. The work and the dipole are unchecked. About a fifth of the library was added after this comparison: most of its magnets, ordered alloys and semimetals, every crystal of over 24 atoms, and those with Pr, Nd or a noble gas.", "properties": {"valence offset": {"bar": "missed, with a mean error in a change of 0.92 eV, against a bar of 0.35 and 1.76 for predicting no change", "least_change_taken_as_resolved": "0.95 eV"}, "conduction offset": {"bar": "missed, with a mean error in a change of 0.70 eV, against a bar of 0.35 and 1.42 for predicting no change", "least_change_taken_as_resolved": "0.95 eV"}}}, "known_limit": "Our DFT code often warns that a k-mesh, which is shifted off Γ, lacks the crystal's symmetry. For 107 bulk crystals with that warning, the HSE06 gaps were within 0.1 eV of VASP's. Its effect on the slabs is untested.", "warnings": ["Nothing tests how far the two crystals would react in time, or whether this interface could be grown. Other faces, endings or oxygen contents can give very different values."], "caution": "Some of these results are doubtful; see the notes after them.", "substrate": {"formula": "AlAs", "space_group": "F-43m", "lattice_lengths_A": [5.667, 5.667, 5.667], "face": "(110)", "cells_in_the_ending": 1, "outer_planes_before_relaxing": "AlAs, AlAs at 2.0 Å", "on_the_relaxed_bare_face": "each element's outermost atom lies at a depth of 0.0 Å for As and 0.7 Å for Al", "hse06_gap_eV": 1.98, "r2scan_rvv10_gap_without_spin_orbit_coupling_eV": 1.76, "spin_orbit_coupling_included": true, "bare_ionisation_energy_eV": 5.74, "bare_electron_affinity_eV": 3.76}, "film": {"formula": "CdO", "space_group": "Fm-3m", "lattice_lengths_A": [4.706, 4.706, 4.706], "face": "(100)", "cells_in_the_ending": 1, "outer_planes_before_relaxing": "CdO, CdO at 2.4 Å", "on_the_relaxed_bare_face": "each element's outermost atom lies at a depth of 0.0 Å for O and 0.0 Å for Cd", "note": "The lattice lengths are the unstrained crystal's, and the bare levels the strained film's.", "hse06_gap_eV": 0.88, "r2scan_rvv10_gap_without_spin_orbit_coupling_eV": 0.06, "spin_orbit_coupling_included": true, "bare_ionisation_energy_eV": 5.65, "bare_electron_affinity_eV": 4.77}, "fit": "6 cells of CdO(100) on 3 of AlAs(110), with [011] along [1-1-2], in 68.1 Å² and 174 atoms; the film is strained by +4.3% and −1.7% in the plane and −1.1% along its normal", "values": {"valence_offset_eV": -0.89, "conduction_offset_eV": -1.99, "work_of_separation_J_per_m2": 1.38, "shortest_distance_across_A": 1.76, "interface_dipole_eV": -0.98, "alignment": "a broken gap (type III), with the lower conduction edge in CdO and the higher valence edge in AlAs"}, "standard_errors": {"valence_offset_eV": 0.2, "conduction_offset_eV": 0.2, "interface_dipole_eV": 0.2}, "definitions": {"valence_offset_eV": "The film's valence edge less the substrate's.", "conduction_offset_eV": "The film's conduction edge less the substrate's.", "work_of_separation_J_per_m2": "The energy to part the interface into two relaxed slabs, with the film still strained.", "shortest_distance_across_A": "The shortest distance between an atom of the substrate and one of the film.", "interface_dipole_eV": "How far joining raises the film's levels against the substrate's, from where a common vacuum level puts them.", "standard_errors": "Rough allowances for tied endings, a field in a slab, charge in r²SCAN's bands or a semimetal's gap on the k-mesh. They aren't statistical, and leave out the method's own error."}, "search": ["the learned potential PET-MAD, with D3's dispersion, relaxed 32 placings, and has a work of separation of 1.43 J/m² for this one", "AlAs ends, before relaxing and in one cell of its face, in AlAs, AlAs at 2.0 Å", "CdO ends, before relaxing and in one cell of its face, in CdO, CdO at 2.4 Å"], "other_endings": [], "bonding": "shortest distance across 1.76 Å (O–Al, the film's atom first); contacts within 1.17 times their covalent radii and 0.7 Å of both atoms' shortest: O–Al 4.4 per nm² at 1.76–1.77 Å, O–As 1.5 per nm² at 1.90 Å, Cd–As 2.9 per nm² at 2.72–2.73 Å", "structure": {"cell_A": [[4.007, 5.667, 0.0], [-8.015, 5.667, 0.0], [0.0, 0.0, 53.76]], "symbols": "Al As Al As Al As Al As Al As Al As Al As Al As Al As Al As Al As Al As Al As Al As Al As Al As Al As Al As Al As Al As Al As Al As Al As Al As Al As Al As Al As Cd O Cd O Cd O Cd O Cd O Cd O Cd O Cd O Cd O Cd O Cd O Cd O Cd O Cd O Cd O Cd O Cd O Cd O Cd O Cd O Cd O Cd O Cd O Cd O Cd O Cd O Cd O Cd O Cd O Cd O Cd O Cd O Cd O Cd O Cd O Cd O Cd O Cd O Cd O Cd O Cd O Cd O Cd O Cd O Cd O Cd O Cd O Cd O Cd O Cd O Cd O Cd O Cd O Cd O Cd O Cd O Cd O Cd O Cd O Cd O", "substrate_atoms": 54, "positions_from_the_learned_potential_A": [[-4.01, 5.24, 7.81], [-2.01, 9.75, 7.13], [-2.0, 8.52, 9.25], [-4.01, 7.09, 9.37], [-4.01, 5.65, 11.37], [-2.0, 9.89, 11.33], [-2.0, 8.5, 13.35], [-4.01, 7.08, 13.35], [-4.01, 5.67, 15.36], [-6.01, 4.25, 15.36], [-2.0, 8.5, 17.36], [-4.01, 7.08, 17.36], [-4.03, 5.67, 19.38], [-2.02, 9.91, 19.34], [-2.07, 8.46, 21.3], [-4.05, 7.06, 21.42], [-4.1, 5.55, 23.38], [-2.02, 9.81, 23.28], [-4.01, 10.91, 7.81], [2.0, 4.08, 7.13], [2.0, 2.85, 9.25], [-0.0, 1.43, 9.37], [-4.01, 11.32, 11.37], [2.0, 4.22, 11.33], [2.0, 2.83, 13.35], [0.0, 1.42, 13.35], [0.0, 0.0, 15.36], [2.0, 4.25, 15.36], [2.0, 2.83, 17.36], [0.0, 1.42, 17.36], [-4.01, 11.32, 19.33], [2.01, 4.26, 19.34], [1.99, 2.85, 21.32], [0.0, 1.42, 21.31], [-7.9, 5.73, 23.32], [2.02, 4.24, 23.3], [-0.0, 5.24, 7.81], [-2.01, 4.08, 7.13], [-2.0, 2.85, 9.25], [-0.0, 7.09, 9.37], [0.0, 5.65, 11.37], [-2.0, 4.22, 11.33], [-2.0, 2.83, 13.35], [-0.0, 7.08, 13.35], [-0.0, 5.67, 15.36], [-2.0, 4.25, 15.36], [-2.0, 2.83, 17.36], [0.0, 7.08, 17.36], [0.01, 5.67, 19.35], [-2.01, 4.27, 19.38], [-1.99, 2.79, 21.33], [-0.02, 7.13, 21.33], [0.13, 5.74, 23.31], [-1.94, 4.34, 23.26], [0.35, 6.2, 46.62], [-1.99, 5.73, 46.63], [-1.99, 5.73, 44.32], [0.35, 6.2, 44.31], [0.35, 6.2, 42.01], [-1.99, 5.73, 42.01], [-1.99, 5.73, 39.69], [0.35, 6.2, 39.69], [0.35, 6.2, 37.36], [-1.99, 5.73, 37.36], [-1.99, 5.73, 35.04], [0.35, 6.2, 35.04], [0.35, 6.2, 32.71], [-1.99, 5.73, 32.71], [-1.99, 5.73, 30.38], [0.35, 6.2, 30.38], [0.32, 6.21, 28.11], [-1.87, 5.67, 28.01], [-1.91, 5.89, 25.78], [0.2, 6.47, 24.95], [3.02, 4.31, 46.62], [0.68, 3.84, 46.63], [0.68, 3.84, 44.32], [3.02, 4.31, 44.31], [3.02, 4.31, 42.01], [0.68, 3.84, 42.01], [0.68, 3.84, 39.69], [3.02, 4.31, 39.69], [3.02, 4.31, 37.36], [0.68, 3.84, 37.36], [0.68, 3.84, 35.04], [3.02, 4.31, 35.04], [3.02, 4.31, 32.71], [0.68, 3.84, 32.71], [0.68, 3.84, 30.38], [3.02, 4.31, 30.38], [2.95, 4.26, 28.19], [0.54, 3.62, 27.58], [0.58, 3.23, 25.35], [-4.83, 9.93, 26.08], [-2.32, 8.09, 46.62], [-4.66, 7.61, 46.63], [-4.66, 7.61, 44.32], [-2.32, 8.09, 44.31], [-2.32, 8.09, 42.01], [-4.66, 7.61, 42.01], [-4.66, 7.61, 39.69], [-2.32, 8.09, 39.69], [-2.32, 8.09, 37.36], [-4.66, 7.61, 37.36], [-4.66, 7.61, 35.04], [-2.32, 8.09, 35.04], [-2.32, 8.09, 32.71], [-4.66, 7.61, 32.71], [-4.66, 7.61, 30.38], [-2.32, 8.09, 30.38], [-2.29, 8.15, 28.18], [-4.68, 7.52, 28.04], [-4.46, 7.89, 25.73], [-2.19, 8.09, 26.04], [-1.65, 3.37, 46.62], [-3.99, 2.89, 46.63], [-3.99, 2.89, 44.32], [-1.65, 3.37, 44.31], [-1.65, 3.36, 42.01], [-3.99, 2.89, 42.01], [-3.99, 2.89, 39.69], [-1.65, 3.36, 39.69], [-1.65, 3.36, 37.36], [-3.99, 2.89, 37.36], [-3.99, 2.89, 35.04], [-1.65, 3.36, 35.04], [-1.65, 3.36, 32.71], [-3.99, 2.89, 32.71], [-3.99, 2.89, 30.38], [-1.65, 3.36, 30.38], [-1.65, 3.33, 28.06], [-3.88, 3.0, 27.87], [-4.09, 3.0, 25.54], [-1.87, 3.6, 25.02], [1.02, 1.48, 46.62], [-1.32, 1.0, 46.63], [-1.32, 1.0, 44.32], [1.02, 1.48, 44.31], [1.02, 1.48, 42.01], [-1.32, 1.0, 42.01], [-1.32, 1.0, 39.69], [1.02, 1.48, 39.69], [1.02, 1.48, 37.36], [-1.32, 1.0, 37.36], [-1.32, 1.0, 35.04], [1.02, 1.48, 35.04], [1.02, 1.48, 32.71], [-1.32, 1.0, 32.71], [-1.32, 1.0, 30.38], [1.02, 1.48, 30.38], [1.0, 1.47, 28.1], [2.52, 6.66, 27.94], [2.3, 6.28, 25.72], [0.28, 1.03, 24.81], [-4.32, 5.25, 46.62], [-6.66, 4.78, 46.63], [-6.66, 4.78, 44.32], [-4.33, 5.25, 44.31], [-4.33, 5.25, 42.01], [-6.66, 4.78, 42.01], [-6.66, 4.78, 39.69], [-4.33, 5.25, 39.69], [-4.33, 5.25, 37.36], [-6.66, 4.78, 37.36], [-6.66, 4.78, 35.04], [-4.33, 5.25, 35.04], [-4.33, 5.25, 32.71], [-6.66, 4.78, 32.71], [-6.66, 4.78, 30.38], [-4.33, 5.25, 30.38], [-4.26, 5.29, 28.11], [-6.54, 4.94, 28.02], [-6.65, 4.76, 25.82], [-4.14, 5.87, 25.14]], "relaxed_positions_A": [[-4.01, 5.24, 7.81], [-2.01, 9.75, 7.13], [-2.0, 8.52, 9.25], [-4.01, 7.09, 9.37], [-4.01, 5.65, 11.37], [-2.0, 9.89, 11.33], [-2.0, 8.5, 13.35], [-4.01, 7.08, 13.35], [-4.01, 5.67, 15.36], [-6.01, 4.25, 15.36], [-2.0, 8.5, 17.36], [-4.01, 7.08, 17.36], [-4.02, 5.67, 19.38], [-2.01, 9.91, 19.35], [-2.05, 8.47, 21.32], [-4.04, 7.07, 21.41], [-4.1, 5.58, 23.38], [-2.02, 9.82, 23.31], [-4.01, 10.91, 7.81], [2.0, 4.08, 7.13], [2.0, 2.85, 9.25], [-0.0, 1.43, 9.37], [-4.01, 11.32, 11.37], [2.0, 4.22, 11.33], [2.0, 2.83, 13.35], [0.0, 1.42, 13.35], [0.0, 0.0, 15.36], [2.0, 4.25, 15.36], [2.0, 2.83, 17.36], [0.0, 1.42, 17.36], [-4.01, 11.32, 19.34], [2.0, 4.25, 19.34], [1.98, 2.84, 21.33], [0.0, 1.4, 21.32], [-7.92, 5.73, 23.35], [2.04, 4.21, 23.33], [-0.0, 5.24, 7.81], [-2.01, 4.08, 7.13], [-2.0, 2.85, 9.25], [-0.0, 7.09, 9.37], [0.0, 5.65, 11.37], [-2.0, 4.22, 11.33], [-2.0, 2.83, 13.35], [0.0, 7.08, 13.35], [0.0, 5.67, 15.36], [-2.0, 4.25, 15.36], [-2.0, 2.83, 17.36], [0.0, 7.08, 17.36], [0.01, 5.67, 19.36], [-2.01, 4.27, 19.37], [-1.98, 2.79, 21.33], [-0.01, 7.12, 21.33], [0.16, 5.75, 23.33], [-1.93, 4.36, 23.25], [0.36, 6.19, 46.69], [-1.98, 5.72, 46.7], [-1.98, 5.72, 44.39], [0.36, 6.19, 44.39], [0.36, 6.19, 42.09], [-1.98, 5.72, 42.09], [-1.98, 5.72, 39.76], [0.36, 6.19, 39.76], [0.36, 6.19, 37.43], [-1.98, 5.72, 37.43], [-1.98, 5.72, 35.11], [0.36, 6.19, 35.11], [0.36, 6.19, 32.78], [-1.98, 5.72, 32.78], [-1.98, 5.72, 30.45], [0.36, 6.19, 30.45], [0.33, 6.18, 28.18], [-1.92, 5.67, 28.09], [-1.9, 5.9, 25.85], [0.21, 6.5, 24.93], [3.03, 4.3, 46.69], [0.69, 3.83, 46.7], [0.7, 3.83, 44.39], [3.03, 4.3, 44.39], [3.03, 4.3, 42.09], [0.69, 3.83, 42.09], [0.69, 3.83, 39.76], [3.03, 4.3, 39.76], [3.03, 4.3, 37.43], [0.69, 3.83, 37.43], [0.69, 3.83, 35.11], [3.03, 4.3, 35.11], [3.03, 4.3, 32.78], [0.69, 3.83, 32.78], [0.69, 3.83, 30.45], [3.03, 4.3, 30.45], [2.92, 4.25, 28.24], [0.54, 3.67, 27.64], [0.57, 3.22, 25.4], [-4.82, 9.97, 26.14], [-2.31, 8.08, 46.69], [-4.65, 7.61, 46.7], [-4.65, 7.61, 44.39], [-2.31, 8.08, 44.39], [-2.31, 8.08, 42.09], [-4.65, 7.61, 42.09], [-4.65, 7.61, 39.76], [-2.31, 8.08, 39.76], [-2.31, 8.08, 37.43], [-4.65, 7.61, 37.43], [-4.65, 7.61, 35.11], [-2.31, 8.08, 35.11], [-2.31, 8.08, 32.78], [-4.65, 7.61, 32.78], [-4.65, 7.61, 30.45], [-2.31, 8.08, 30.45], [-2.28, 8.14, 28.23], [-4.69, 7.54, 28.1], [-4.47, 7.92, 25.77], [-2.19, 8.11, 26.08], [-1.64, 3.36, 46.69], [-3.98, 2.89, 46.7], [-3.98, 2.89, 44.39], [-1.64, 3.36, 44.39], [-1.64, 3.36, 42.09], [-3.98, 2.89, 42.09], [-3.98, 2.89, 39.76], [-1.64, 3.36, 39.76], [-1.64, 3.36, 37.43], [-3.98, 2.89, 37.43], [-3.98, 2.89, 35.11], [-1.64, 3.36, 35.11], [-1.64, 3.36, 32.78], [-3.98, 2.89, 32.78], [-3.98, 2.89, 30.45], [-1.64, 3.36, 30.45], [-1.65, 3.33, 28.12], [-3.87, 2.94, 27.95], [-4.08, 3.0, 25.6], [-1.89, 3.65, 25.02], [1.03, 1.47, 46.69], [-1.31, 1.0, 46.7], [-1.31, 1.0, 44.39], [1.03, 1.47, 44.39], [1.03, 1.47, 42.09], [-1.31, 1.0, 42.09], [-1.31, 1.0, 39.76], [1.03, 1.47, 39.76], [1.03, 1.47, 37.43], [-1.31, 1.0, 37.43], [-1.31, 1.0, 35.11], [1.03, 1.47, 35.11], [1.03, 1.47, 32.78], [-1.31, 1.0, 32.78], [-1.31, 1.0, 30.45], [1.03, 1.47, 30.45], [1.0, 1.47, 28.17], [2.61, 6.67, 28.05], [2.29, 6.31, 25.82], [0.23, 1.03, 24.82], [-4.31, 5.25, 46.69], [-6.65, 4.78, 46.7], [-6.65, 4.78, 44.39], [-4.31, 5.25, 44.39], [-4.31, 5.25, 42.09], [-6.65, 4.78, 42.09], [-6.65, 4.78, 39.76], [-4.31, 5.25, 39.76], [-4.31, 5.25, 37.43], [-6.65, 4.78, 37.43], [-6.65, 4.78, 35.11], [-4.31, 5.25, 35.11], [-4.31, 5.25, 32.78], [-6.65, 4.78, 32.78], [-6.65, 4.78, 30.45], [-4.31, 5.25, 30.45], [-4.26, 5.27, 28.17], [-6.52, 4.92, 28.1], [-6.65, 4.78, 25.88], [-4.11, 5.94, 25.1]], "largest_force_eV_per_A": 0.021}, "notes_on_the_results": {"warnings": ["The slab of CdO carries a field, by which its levels are put 0.55 eV lower at the interface than in its middle. The values are less sure for that.", "r²SCAN all but closes CdO's gap, so its edges are less sure.", "In r²SCAN's narrower gaps the two crystals' bands overlap, so charge that passes between them may make the offsets too small.", "The joined cell has rearranged, moving an atom of O in CdO by 1.3 Å, and another search could end elsewhere."]}, "run_times": ["structure search with the learned potential PET-MAD and D3 (174 atoms): 399 s on 16 vCPUs (AMD EPYC).", "r²SCAN+rVV10 potentials and edges of a bulk crystal in our DFT code, 2 runs (2 atoms): 4 to 6 s each on 16 vCPUs (AMD EPYC).", "HSE06 band edges of a bulk crystal in our DFT code, 2 runs (2 atoms): 5 to 6 s each on 16 vCPUs (AMD EPYC).", "r²SCAN+rVV10 relaxation of a slab in our DFT code, 3 runs (54 to 174 atoms): 39 to 453 s each on 16 vCPUs (Intel Xeon).", "r²SCAN+rVV10 single point of a slab in our DFT code, 3 runs (54 to 174 atoms): 23 to 406 s each on 16 vCPUs (AMD EPYC)."]}